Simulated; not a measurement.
{"series": "Reactions of CrO2Cl2 in the gas: insertion at Cr–Cl", "what_changes": "the other molecule", "about": "These values are gathered from the members' own records, and the series may have further members that aren't given here. A pair of members is compared in the methods that have both. The methods disagree on it if two put it in opposite orders, each by more than any stated margin, and it's otherwise too close to tell if one is within that margin. Signs are counted likewise. A percentage is null where the mean size is within the margin. Agreement between methods doesn't show that they're right.", "quantities": [{"quantity": "the reaction's enthalpy at 298 K, in kJ/mol", "methods_and_checks": ["Single points in def2-TZVPD in PySCF, on ωB97X-D3(BJ) structures (or in a few cases ωB97X-V's) that the learned potential OrbMol-v2 proposed, with harmonic thermal terms. Each is one reaction of free molecules in the gas, which was listed by rule, and the pair may react faster in another way. Against measurements on small molecules, ωB97M-V missed three of our five marks. Its reaction enthalpies are off by 7 kJ/mol on average (8%) in 27 cases with no transition metal, which passed, and by 20 (24%) in 14 with one, which missed. Its 16 rates of abstraction are off threefold on average, which passed. Its 12 other rates are off twentyfold, and their changes between like cases by 106%, which missed. The worst are its only two of transition metals: Ti(NMe2)4 with NH3 is ten million times too slow, for no known reason, and Fe(CO)4 with H2, which changes spin, 20,000 times too fast. Its 20 activation energies are off by 7 kJ/mol (42%), which missed. In that order CCSD(T), which lacks that Ti case, is off by 6%, 16%, elevenfold, eightfold and 21%. Four more cases have no calculated rate. Nearly all the rates are of silanes and germanes, and none is of Mo, W, Ru, Rh or Ir, nor of an exchange between centres, a silylation, an addition to an oxo or a transfer of O."], "members": [{"member": "CrO2Cl2 + SiCl2 → CrO2(SiCl3)Cl", "note": "Its own record has doubts.", "ωB97M-V": -193.2, "PW6B95-D3(BJ)": -183.4, "PBE0-D3(BJ)": -192.5, "r²SCAN-D4": -172.3}, {"member": "CrO2Cl2 + SiF2 → CrO2(SiClF2)Cl", "note": "Its own record has doubts.", "ωB97M-V": -182.1, "PW6B95-D3(BJ)": -173.7, "PBE0-D3(BJ)": -182.6, "r²SCAN-D4": -168.3}, {"member": "CrO2Cl2 + SiH2 → CrO2(SiH2Cl)Cl", "note": "Its own record has doubts.", "ωB97M-V": -290.0, "PW6B95-D3(BJ)": -283.6, "PBE0-D3(BJ)": -287.7, "r²SCAN-D4": -267.3}], "agreement": {"margin": 4.0, "all methods": {"on_each_member's_sign": {"agree": 3, "disagree": 0}, "on_each_pair's_order": {"agree": 2, "disagree": 0, "too_close_to_tell": 1}}, "PW6B95-D3(BJ) against ωB97M-V": {"on_each_member's_sign": {"agree": 3, "disagree": 0}, "on_each_pair's_order": {"agree": 3, "disagree": 0}, "mean_difference": 8.2, "mean_absolute_difference_as_percent_of_the_mean_size": 3.7, "mean_absolute_difference_in_changes_between_members_as_percent_of_their_mean_size": 3.2}, "PBE0-D3(BJ) against ωB97M-V": {"on_each_member's_sign": {"agree": 3, "disagree": 0}, "on_each_pair's_order": {"agree": 3, "disagree": 0}, "mean_difference": 0.833, "mean_absolute_difference_as_percent_of_the_mean_size": 0.5, "mean_absolute_difference_in_changes_between_members_as_percent_of_their_mean_size": 2.6}, "r²SCAN-D4 against ωB97M-V": {"on_each_member's_sign": {"agree": 3, "disagree": 0}, "on_each_pair's_order": {"agree": 2, "disagree": 0, "too_close_to_tell": 1}, "mean_difference": 19.1, "mean_absolute_difference_as_percent_of_the_mean_size": 8.6, "mean_absolute_difference_in_changes_between_members_as_percent_of_their_mean_size": 8.2}}}]}